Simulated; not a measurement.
{"film": "amorphous In–Ga–Zn oxide (In:Ga:Zn = 2:1:1)", "defect": "a doubly ionised oxygen vacancy", "series": "Oxygen vacancies in whole cells of amorphous In–Ga–Zn oxides, from film to film", "method": "Plane-wave PAW DFT in our DFT code, at the one k-point (¼, ¼, ¼) and at the film's own fixed lattice. r²SCAN found the structures, with the middle of a smooth cutoff at 330 eV in the searches and then at 540 eV. HSE06, DD-PBE0 and HISS are single points at those structures, at 510 eV. DD-PBE0 has 1/ε∞ = 0.267 of exact exchange, by the film's calculated ε∞, and HISS is a double range-separated hybrid. An even number of electrons was relaxed without spin, and then tested for a lower magnetic state in r²SCAN, but not in the hybrids. \"HSE06, relaxed\" has each structure converged again in HSE06. The search alone was at the k-point (½, ½, ½). A site is named by the metals about its O in the perfect film. A vacancy's site is the O's place that is left over when all O are matched to those by the least movement. The vacancy was relaxed at every O, and again with each near O halfway into it. Further starts came from a learned potential, which relaxed nine hard shakes at every O, and annealed the 16 lowest sites for 16 ps at up to 900 K. The neutral vacancy was relaxed at every O and about the lowest ionised forms, with metals drawn together, but had no anneal of its own, which may raise the level. A neutral form counts only if it keeps its electrons, though one that gives them to the conduction band may lie lower. A minimum or a hop wasn't kept if its atoms that move over 0.5 Å (16 or more, for a neutral form) form a chain across the cell, and so join their own images. A glass can relax for good when it's disturbed. So at low or limiting minima the defect was undone and the film relaxed, and any gain of over 0.05 eV was added back there, and at each minimum that is nearer to that film than to the first. That test can miss a gain, so a low site may still owe some of its depth to one. It can also find a gain that a form hadn't taken, which puts that form too high. A vacancy's O was put back in its own place and in other holes, 24 of them for the lowest sites. Hops between those minima were then tried in rounds, the likeliest to carry the flow first, by nudged elastic bands, and each saddle was converged and relaxed down both sides. It gets the lesser of their gains, and lies no lower than either. A converged elastic band also joins its own ends, at its top, and a low one that failed to was run longer, with twice the images. A band can step over a narrow saddle or a gain, or pass through a minimum or a hop that spans the cell, and so may join its ends too low. A minimum's chain across the cell was counted from the first film. But once the search had ended, up to two refused minima of charge +2 were tested further, if they lay over 0.05 eV under the lowest and had no chain as counted from a film that had relaxed for good. Each was kept if it stayed that low after more tests for a gain, and also after allowing for its change against plain vacancies in a cell four times as large. A gain that those tests found was also added back at any kept minimum that is nearer to its film than to every earlier one. The long-range barrier is the top of the lowest way that was found from a site to its own periodic image, over the cell's lowest site, without the zero-point energy. The diffusivity D is that of one defect in equilibrium on the whole periodic network, as the mean of three axes. The search aims at the lowest way in any direction, so D is often that of one channel, which repeats from cell to cell. Rates are from harmonic transition-state theory with quantum modes and no thermal expansion, times Skodje and Truhlar's tunnelling factor for a parabolic barrier. A prefactor is one saddle's rate divided by exp(−barrier/kT), so it includes the zero-point energy, which the barrier leaves out. Every method's rate has r²SCAN's prefactor, in which any other mode within 15 cm⁻¹ of zero counts as 15. The modes are the whole cell's, at the search's settings. A site's share of the time includes its vibrations' free energy, and a rate from the lowest site counts only for that site's share. Only the sites and saddles that matter most were converged at 540 eV, and have their own hybrids and modes. The rest keep the search's energies, moved as those moved on average, though a hybrid can reorder them by a few tenths of an eV. A linear fit of ours, of the hybrids' energies to interatomic distances, then picked any further minima of charge +2 that a hybrid might put under the lowest, and up to three of those were converged too. One was passed over if it lay in another relaxed film, or if its own or a neighbour's undoing showed a gain in r²SCAN, or by that fit one of over half its depth in a hybrid. No value is the fit's. It also picked saddles to converge, where their assumed heights made a hybrid's way across seem too low or too high. A step's free energy is never taken as lower than that of either end. Where unconverged minima more than halved D in that way, the weightiest were converged too. A missed hop would make D too low, and a missed deeper site too high. A real film also has rarer and deeper sites than one cell, and other defects that trap, so fewer defects should move more slowly there. A formation energy has the Fermi level at the same method's conduction edge, with the atoms at rest, counts O from ½O₂ and H from ½H₂, and has Kumagai and Oba's correction for a charge's images, as the mean over the cell's converged structures at that charge. The level is the Fermi level at which the lowest forms that were found at the two charges tie, wherever they lie in the cell. It's counted from that edge, so one in the gap is negative. D is the vacancy's, as the net flow of O that it carries, and not a tracer's. D at the edge is for the Fermi level at the conduction edge, if the ionised vacancy freely becomes the cell's lowest neutral one, which is assumed not to move. That one's hops would raise it, and a lower neutral form would lower it. It leaves out the charge +1, and the change in vibrations between those two. In, Ga and Zn count as bonded to O within 2.65, 2.35 and 2.5 Å, and to H within 2.45, 2.2 and 2.25. A bond to O is broken or made if it passes that by 0.15 Å on both sides.", "film's_making": "The film is modelled by 8 cubic, periodic and stoichiometric cells of 171 atoms, with no surface and no hydrogen of their own. A learned potential cooled each from a melt, at 10 K/ps from 1,900 to 700 K, at no pressure. r²SCAN relaxed the cells to zero pressure, though a cube keeps a shear stress of about 1 GPa, and aged them: it put a vacancy (neutral, and +2) or a proton at each O, or a hydride beside each metal atom, relaxed, undid that and relaxed again, and kept any form that was over 0.04 eV lower with no O–O or metal–metal bond. A wider search can still find lower ones. A sputtered or ALD film isn't made so, and its structure may differ.", "known_errors": "An ionised vacancy's change fills much of so small a cell, so one cell's figures are rough. In six cells of different compositions, r²SCAN's search went on with more starts at every O, about 65% more hops and a longer anneal at 1,000 K. That found a lower way across in three, by 0.10 to 0.32 eV, and moved the barrier by 0.13 eV (root mean square; 9%) and D at 300 °C by 0.9 of a decade. In 12 cells the lowest site and the two weightiest saddles were converged again in a cell eight times as large, in r²SCAN at the lower cutoff and with no new search. The heights of 19 saddles moved by 0.27 eV (root mean square; 19% of the mean barrier), and by up to 0.8, while 5 didn't converge. None of those cells was of lowered density. A minimum that is nearer to several relaxed films than to the first takes the greatest of their gains, which may be too much. At the search's own sites every method takes r²SCAN's gain, which the lowest has in about a third of the cells. Some of a site's depth in a hybrid may be a gain of the film's that r²SCAN lacks. The remaining tests were of single hops in such films. At the full cutoff and with opposite finite differences, 12 hops' r²SCAN prefactors moved by 0.08 of a decade (root mean square; 20%), but the harmonic approximation itself wasn't tested. At the same structures, 31 r²SCAN barriers differed in VASP by 0.05 eV (root mean square; 6%). Against the RPA at the same structures, 36 barriers of defects with H were on average 12% lower in r²SCAN, and 7 to 8% in HSE06 and DD-PBE0, while HISS's scattered by 12%. For 24 of bare vacancies, the root mean square difference was 5% in HSE06 and DD-PBE0, 10% in r²SCAN and 14% in HISS.", "lab_check": "We found no measured barrier or rate that is known to be this defect's, so these values are unchecked. Models of films' anneals and transistors' drift that were built on like calculations have missed their tests against measurements.", "cell": {"name": "cell 2", "atoms": "In36 Ga18 Zn18 O99", "side_Å": 13.01, "film's_density_g/cm³": 6.1, "defects_per_cm³": "5e+20"}, "search": "737 relaxations and 630 tried hops gave 489 minima and 310 saddles that were kept. Of those, 8 sites and 9 tops were converged at 540 eV and kept, which in r²SCAN at 300 °C have 97% of the defect's time and 97% of the resistance. The main ones are given.", "lowest_sites": [{"site": "O 97 (InGaZn2)", "film's_change": {"furthest_move": "Ga by 2.46 Å", "move_over_0.5_Å": "3 Ga, 21 O, 4 In and 5 Zn", "bonds_broken": "8 In–O, 2 Ga–O and 7 Zn–O", "bonds_made": "8 In–O, 5 Ga–O and 4 Zn–O"}, "over_the_lowest_eV": {"r²SCAN": 0.0, "HSE06": 0.0, "DD-PBE0": 0.0, "HISS": 0.0, "HSE06, relaxed": 0.0}, "share_of_the_defect's_time_in_r²SCAN": {"100 °C": "12%", "400 °C": "2%"}, "notes": ["The site and the change that are given are counted from the first film, by which this form spans the cell. It lies nearer to a film that has itself relaxed, in which it's the vacancy of an O on InGaZn2, 3.1 Å from that site, and moves 4 atoms by over 0.5 Å. It was kept after the search had ended, so no hop from it or neutral form about it was tried, and the barrier and D take the search's way across, which wasn't sought in its own film.", "In r²SCAN at the search's settings it lies 0.13 eV (10% of the long-range barrier) under the lowest site that the search kept. Relaxed again in a cell four times as large, where its form may change, it falls by 0.24 eV (20%) against plain vacancies, which isn't included.", "Each method had its own gain added back, with HSE06's for relaxed HSE06. A further 0.03 eV was added in every method, for a lower film that its own or another minimum's test found. For D that gain is a free energy, with both films' vibrations, and is never under zero. The search's own sites lack those corrections, so their shares of the time don't quite compare, and for D at the edge the neutral form has the vibrations of the lowest of them."]}, {"site": "O 130 (In2Zn2)", "film's_change": {"furthest_move": "O by 1.99 Å", "move_over_0.5_Å": "9 O, 5 Zn, 2 Ga and 3 In", "bonds_broken": "5 In–O, 2 Ga–O and 6 Zn–O", "bonds_made": "6 In–O, 3 Ga–O and 5 Zn–O"}, "share_of_the_defect's_time_in_r²SCAN": {"100 °C": "53%", "400 °C": "44%"}, "notes": ["Here or in a minimum beside it the film itself has relaxed for good, for which 0.40 eV, from the search, was added to every method's energy."]}], "lowest_way_across_in_r²SCAN": {"steps": 11, "sites": "O 143 (In2GaZn), O 93 (GaZn2), O 130 (In2Zn2), O 147 (In2Ga), O 118 (In3Ga), O 143 (In2GaZn)"}, "limiting_steps": [{"step": "O moves into the vacancy", "top": "a saddle", "sites": ["In3Ga", "In2GaZn"], "O_moves_Å": 2.02, "film's_change": {"furthest_move": "O by 2.02 Å", "move_over_0.5_Å": "2 O, 1 Zn, 1 Ga and 2 In", "bonds_broken": "3 In–O, 3 Ga–O and 2 Zn–O", "bonds_made": "2 In–O, 2 Ga–O and 1 Zn–O"}, "moving_O's_metals": "In at 2.03 Å (5 O), In at 2.05 Å (5 O), In at 2.25 Å (5 O)", "imaginary_wavenumber_cm⁻¹": 87, "prefactor_from_r²SCAN's_lowest_site_THz": {"100 °C": 91.0, "200 °C": 99.0, "300 °C": 100.0, "400 °C": 110.0}, "share_of_the_network's_resistance_in_r²SCAN": {"100 °C": "42%", "400 °C": "48%"}, "sets_the_barrier_in": ["HSE06", "DD-PBE0", "HISS", "HSE06, relaxed"]}, {"step": "O moves into the vacancy", "top": "a saddle", "sites": ["In3Ga", "In2Ga2"], "O_moves_Å": 1.91, "film's_change": {"furthest_move": "O by 1.91 Å", "move_over_0.5_Å": "2 O and 1 In", "bonds_broken": "1 In–O, 2 Ga–O and 1 Zn–O", "bonds_made": "1 In–O and 1 Zn–O"}, "moving_O's_metals": "In at 2.04 Å (5 O), In at 2.07 Å (5 O), In at 2.25 Å (5 O)", "atoms_within_3.5_Å_of_the_moving_O_xyz": "O 0.00 0.00 0.00; In 1.79 -0.96 -0.16; In -0.75 1.92 -0.10; In -1.89 -1.13 0.47; O -2.52 0.71 -0.43; O -1.18 -2.01 -1.40; Ga -0.43 -0.91 -2.66; O 0.99 2.36 1.49; O 1.23 -2.39 1.30; O 0.50 0.70 -3.02; O 3.04 0.17 1.12; Ga 2.02 1.03 2.39; O -2.05 -0.63 2.59; O 2.95 0.15 -1.63; O -1.76 2.47 1.67", "imaginary_wavenumber_cm⁻¹": 85, "prefactor_from_r²SCAN's_lowest_site_THz": {"100 °C": 59.0, "200 °C": 57.0, "300 °C": 57.0, "400 °C": 57.0}, "share_of_the_network's_resistance_in_r²SCAN": {"100 °C": "36%", "400 °C": "27%"}}, {"step": "O moves into the vacancy", "top": "a saddle", "sites": ["In3Ga", "In2GaZn"], "O_moves_Å": 1.63, "film's_change": {"furthest_move": "O by 1.63 Å", "move_over_0.5_Å": "5 O, 2 In and 1 Zn", "bonds_broken": "3 In–O, 1 Ga–O and 1 Zn–O", "bonds_made": "3 In–O"}, "moving_O's_metals": "In at 2.03 Å (5 O), In at 2.06 Å (5 O), In at 2.27 Å (5 O)", "imaginary_wavenumber_cm⁻¹": 87, "prefactor_from_r²SCAN's_lowest_site_THz": {"100 °C": 23.0, "200 °C": 25.0, "300 °C": 26.0, "400 °C": 27.0}, "share_of_the_network's_resistance_in_r²SCAN": {"100 °C": "22%", "400 °C": "18%"}, "sets_the_barrier_in": ["r²SCAN"], "notes": ["Here or in a minimum beside it the film itself has relaxed for good, for which 0.12 eV, from the search, was added to every method's energy."]}], "long-range_barrier_eV": {"r²SCAN": 1.25, "HSE06": 1.29, "DD-PBE0": 1.3, "HISS": 1.28, "HSE06, relaxed": 1.28}, "its_range_across_methods": {"eV": 0.05, "percent_of_their_mean": 4}, "that_barrier_plus_the_lowest_site's_formation_energy_eV": {"r²SCAN": 2.79, "HSE06": 2.93, "DD-PBE0": 3.69, "HISS": 3.84, "HSE06, relaxed": 3.02}, "plainly_relaxed_vacancies_over_the_lowest_site_in_r²SCAN_eV": {"least": 0.27, "median": 1.67}, "level_(+2/0)_between_the_lowest_forms,_from_the_conduction_edge_eV": {"r²SCAN": 0.64, "HSE06": 0.47, "DD-PBE0": 0.11, "HISS": 0.16, "HSE06, relaxed": 0.42}, "diffusivity": {"100 °C": {"log10_of_D_in_cm²/s": {"r²SCAN": -17.7, "HSE06": -17.3, "DD-PBE0": -17.3, "HISS": -17.2, "HSE06, relaxed": -17.1}, "range_in_decades": 0.6, "log10_of_D_at_the_edge": "the same"}, "200 °C": {"log10_of_D_in_cm²/s": {"r²SCAN": -14.4, "HSE06": -13.6, "DD-PBE0": -13.7, "HISS": -13.6, "HSE06, relaxed": -13.5}, "range_in_decades": 0.9, "log10_of_D_at_the_edge": "the same"}, "300 °C": {"log10_of_D_in_cm²/s": {"r²SCAN": -12.3, "HSE06": -11.4, "DD-PBE0": -11.4, "HISS": -11.2, "HSE06, relaxed": -11.4}, "range_in_decades": 1.0, "log10_of_D_at_the_edge": "the same"}, "400 °C": {"log10_of_D_in_cm²/s": {"r²SCAN": -10.8, "HSE06": -10.0, "DD-PBE0": -9.9, "HISS": -9.6, "HSE06, relaxed": -10.0}, "range_in_decades": 1.2, "log10_of_D_at_the_edge": "the same"}}, "Arrhenius_fit_of_D": {"activation_energy_eV": {"r²SCAN": 1.16, "HSE06": 1.21, "DD-PBE0": 1.24, "HISS": 1.27, "HSE06, relaxed": 1.19}, "log10_of_D0_in_cm²/s": {"r²SCAN": -2.1, "HSE06": -0.9, "DD-PBE0": -0.5, "HISS": 0.0, "HSE06, relaxed": -1.0}}, "notes": ["In the search's r²SCAN a refused minimum lay 0.05 eV (4% of the long-range barrier) under the lowest site, in a film that had relaxed for good, with the gain that was then known added back. It wasn't kept, as its own or a neighbouring minimum's test found a still lower film, though it may not have taken all that gain.", "After those tests another refused minimum of that sort lay 0.12 eV (10% of the long-range barrier) under the lowest that is kept, in the search's r²SCAN. It didn't have the full tests, which most such minima fail.", "At 1 of the converged sites and tops the run in relaxed HSE06 failed or moved away, so the HSE06 single point stands in, plus the others' mean change on relaxing."], "run_times": ["rough r²SCAN relaxations of a search, in our DFT code, 225 runs (171 atoms): 47 to 1,571 s each on 4 vCPUs (AMD EPYC, Intel Xeon).", "rough r²SCAN searches for saddles, from guesses or nudged elastic bands, with their descents, in our DFT code, 214 runs (170 atoms): 639 to 4,945 s each on 4 vCPUs (AMD EPYC, Intel Xeon).", "rough r²SCAN nudged elastic bands with twice the images, and their saddles and descents, in our DFT code, 2 runs (170 atoms): 806 to 992 s each on 8 vCPUs (AMD EPYC).", "rough r²SCAN relaxations of a search, in our DFT code, 67 runs (171 atoms): 44 to 1,015 s each on 8 vCPUs (AMD EPYC, Intel Xeon).", "rough r²SCAN relaxations in a cell four times as large, in our DFT code, 6 runs (683 to 684 atoms): 135 to 1,185 s each on 16 vCPUs (AMD EPYC, Intel Xeon).", "r²SCAN relaxation and single point, in our DFT code, 9 runs (170 to 171 atoms): 160 to 935 s each on 8 vCPUs (AMD EPYC, Intel Xeon).", "single points in HSE06, DD-PBE0, HISS, with the search for lower states, in our DFT code, 11 runs (170 atoms): 694 to 3,232 s each on 16 vCPUs (AMD EPYC, Intel Xeon).", "HSE06 relaxation and single point, in our DFT code, 5 runs (170 atoms): 23 to 35 s each on one H100.", "the whole cell's rough r²SCAN force constants, by finite differences, in our DFT code, 11 runs (170 to 171 atoms): 128 to 165 s each on one H100.", "single points in HSE06, DD-PBE0, HISS, with the search for lower states, in our DFT code, 7 runs (170 to 171 atoms): 40 to 54 s each on one H100.", "the whole cell's rough r²SCAN force constants, by finite differences, in our DFT code, 8 runs (170 atoms): 6,495 to 11,396 s each on 4 vCPUs (AMD EPYC, Intel Xeon).", "HSE06 relaxation and single point, in our DFT code, 3 runs (170 atoms): 381 to 794 s each on 16 vCPUs (AMD EPYC, Intel Xeon).", "r²SCAN saddle search and single point, in our DFT code, 9 runs (170 atoms): 202 to 744 s each on 8 vCPUs (AMD EPYC, Intel Xeon).", "HSE06 saddle search and single point, in our DFT code, 5 runs (170 atoms): 724 to 3,224 s each on 16 vCPUs (AMD EPYC, Intel Xeon).", "HSE06 saddle search and single point, in our DFT code, 3 runs (170 atoms): 29 to 32 s each on one H100.", "the molecule O₂ in each method, in our DFT code (2 atoms): 291 s on 8 vCPUs (AMD EPYC)."]}